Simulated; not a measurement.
{"material": "Fd-3m CoCr₂O₄(110) on Pnma LaScO₃(001)", "family": "junctions of semiconductors and insulators", "design": {"substrate": "LaScO3", "film": "CoCr2O4", "fit": 1}, "method": "One abrupt interface between two stoichiometric slabs in vacuum, at 0 K, with the film strained to the substrate. Indices are on the axes of each space group's standard setting. Each crystal was relaxed beforehand in r²SCAN+rVV10 in VASP. The learned potential PET-MAD ranked its faces and endings, and with D3 chose the arrangement, and but for magnetic metals and some other magnets set the film's thinning and inner displacements and each slab's far face, which DFT holds as they are. r²SCAN+rVV10 in our DFT code (PAW, 480 eV, dipole correction) relaxed up to 6 Å on each side of the interface, and the same atoms of each slab alone, for up to three pairs of endings. The values are those of the pair with the highest work of separation less the cost of its two cuts, which is the potential's less what the bare slabs gain in DFT. Band edges are those of the unstrained bulk crystals in HSE06, plus any spin–orbit shift from r²SCAN in VASP, lined up by the atoms' potentials in each slab's middle, and followed to the interface along any field there.", "check_against_measurements": {"summary": "The valence offsets were compared with published measurements on 103 pairs, whatever face was measured, and the conduction offsets on 40, many of them derived from measured gaps. They were 0.91 and 0.93 eV off (root mean square). Half of the valence offsets were within 0.38 eV, but 19 missed by over 1 eV, and the worst by 3.9 eV. Sorted afterwards, those with a face that is said to be made neutral by a partly filled plane, or with a warning of a field, did no better than predicting no change, and those with a gap of over 6 eV were about 1.2 eV off. The work and the dipole are unchecked. About a fifth of the library was added after this comparison: most of its magnets, ordered alloys and semimetals, every crystal of over 24 atoms, and those with Pr, Nd or a noble gas.", "properties": {"valence offset": {"bar": "missed, with a mean error in a change of 0.92 eV, against a bar of 0.35 and 1.76 for predicting no change", "least_change_taken_as_resolved": "0.95 eV"}, "conduction offset": {"bar": "missed, with a mean error in a change of 0.70 eV, against a bar of 0.35 and 1.42 for predicting no change", "least_change_taken_as_resolved": "0.95 eV"}}}, "known_limit": "Our DFT code often warns that a k-mesh, which is shifted off Γ, lacks the crystal's symmetry. For 107 bulk crystals with that warning, the HSE06 gaps were within 0.1 eV of VASP's. Its effect on the slabs is untested.", "warnings": ["HSE06 can miss a magnet's gap by over 1 eV. It makes those of iron(III)'s and chromium(III)'s oxides too wide, and those of manganese(II)'s compounds too narrow.", "Nothing tests how far the two crystals would react in time, or whether this interface could be grown. Other faces, endings or oxygen contents can give very different values."], "caution": "Some of these results are doubtful; see the notes after them.", "substrate": {"formula": "LaScO3", "space_group": "Pnma", "lattice_lengths_A": [5.786, 8.083, 5.672], "face": "(001)", "cells_in_the_ending": 1, "outer_planes_before_relaxing": "O, O at 0.5 Å, O at 1.1 Å, La₂Sc₂ at 1.7 Å (the cut goes through a plane of O₂, and leaves it partly filled, with O)", "on_the_relaxed_bare_face": "each element's outermost atom lies at a depth of 0.0 Å for O, 0.9 Å for La and 0.9 Å for Sc", "hse06_gap_eV": 5.84, "r2scan_rvv10_gap_without_spin_orbit_coupling_eV": 4.51, "spin_orbit_coupling_included": true, "bare_ionisation_energy_eV": 7.02, "bare_electron_affinity_eV": 1.18}, "film": {"formula": "CoCr2O4", "space_group": "Fd-3m", "lattice_lengths_A": [8.302, 8.302, 8.302], "face": "(110)", "cells_in_the_ending": 1, "outer_planes_before_relaxing": "CrO₂, Co₂Cr₂O₄ at 1.6 Å, Cr₂O₄ at 3.1 Å (the cut goes through a plane of Cr₂O₄, and leaves it partly filled, with CrO₂)", "on_the_relaxed_bare_face": "each element's outermost atom lies at a depth of 0.0 Å for O, 0.3 Å for Cr and 1.5 Å for Co", "note": "The lattice lengths are the unstrained crystal's, and the bare levels the strained film's.", "hse06_gap_eV": 3.85, "r2scan_rvv10_gap_without_spin_orbit_coupling_eV": 1.65, "spin_orbit_coupling_included": false, "bare_ionisation_energy_eV": 6.65, "bare_electron_affinity_eV": 2.79}, "fit": "1 cell of CoCr₂O₄(110) on 1 of LaScO₃(001), with [1-10] along [100], in 46.8 Å² and 168 atoms; the film is strained by −1.4% and −2.6% in the plane and +1.8% along its normal", "values": {"valence_offset_eV": 1.03, "conduction_offset_eV": -0.95, "work_of_separation_J_per_m2": 2.89, "shortest_distance_across_A": 1.88, "interface_dipole_eV": 0.66, "alignment": "straddling (type I), with the lower conduction edge in CoCr₂O₄ and the higher valence edge in CoCr₂O₄"}, "standard_errors": {"work_of_separation_J_per_m2": 0.06, "valence_offset_eV": 0.18, "conduction_offset_eV": 0.18, "interface_dipole_eV": 0.39, "shortest_distance_across_A": 0.01}, "definitions": {"valence_offset_eV": "The film's valence edge less the substrate's.", "conduction_offset_eV": "The film's conduction edge less the substrate's.", "work_of_separation_J_per_m2": "The energy to part the interface into two relaxed slabs, with the film still strained.", "shortest_distance_across_A": "The shortest distance between an atom of the substrate and one of the film.", "interface_dipole_eV": "How far joining raises the film's levels against the substrate's, from where a common vacuum level puts them.", "standard_errors": "Rough allowances for tied endings, a field in a slab, charge in r²SCAN's bands or a semimetal's gap on the k-mesh. They aren't statistical, and leave out the method's own error."}, "search": ["the learned potential PET-MAD, with D3's dispersion, relaxed 30 placings of 2 pairs of endings, and has a work of separation of 2.69 J/m² for this one", "LaScO₃ ends, before relaxing and in one cell of its face, in O, O at 0.5 Å, O at 1.1 Å, La₂Sc₂ at 1.7 Å (the cut goes through a plane of O₂, and leaves it partly filled, with O)", "CoCr₂O₄ ends, before relaxing and in one cell of its face, in CrO₂, Co₂Cr₂O₄ at 1.6 Å, Cr₂O₄ at 3.1 Å (the cut goes through a plane of Cr₂O₄, and leaves it partly filled, with CrO₂)", "the potential has no spin, and was given Zn in place of Co and Ga in place of Cr"], "other_endings": ["in the same DFT with LaScO₃ ending in O₂, O at 0.6 Å, La₂Sc₂ at 1.2 Å, O at 1.7 Å, which ranks 0.02 J/m² behind: valence offset +1.39 eV, conduction offset −0.59 eV, dipole +1.43 eV and work of separation 2.78 J/m², with a bare ionisation energy of 6.61 eV for LaScO₃ and Cr–O nearest across (its joined cell's furthest atom, of La, moved 0.75 Å; less sure, for states deep in a bare slab's gap)", "another pair of endings ties with the first, in this ranking or in the potential's alone, so its values could have come first"], "bonding": "shortest distance across 1.88 Å (Cr–O, the film's atom first); contacts within 1.17 times their covalent radii and 0.7 Å of both atoms' shortest: Cr–O 8.6 per nm² at 1.88–2.06 Å, Co–O 2.1 per nm² at 1.94 Å, O–Sc 4.3 per nm² at 2.03–2.15 Å, O–La 6.4 per nm² at 2.40–2.85 Å", "magnetism": ["bulk CoCr₂O₄ is ferrimagnetic, with 2.6 µB on Co (opposed) and 2.8 µB on Cr and 3.0 µB for each formula unit, which came lowest from 7 collinear starts in VASP's r²SCAN before it was relaxed, by 5 meV for each magnetic atom; longer and non-collinear orders weren't tried, and the real crystal's may differ", "in our DFT code's spheres, which differ from VASP's, its magnetic atoms nearest the interface have 2.2 to 2.3 µB on Cr, against 2.1 to 2.3 µB on Cr at the bare face; inside the slab they have 2.4 µB on Cr and 2.4 µB on Co", "with spins started as in the bulk, the joined cell has 42.0 µB, and its parts 42.0"], "moments_of_the_structures_atoms_bohr_magnetons": [-0.0, -0.0, -0.0, 0.0, 0.0, -0.0, -0.0, 0.0, 0.0, -0.0, 0.0, 0.0, -0.0, -0.0, -0.0, -0.0, 0.0, 0.0, 0.0, -0.0, 0.0, 0.0, 0.0, -0.0, 0.0, 0.0, -0.0, -0.0, -0.0, -0.0, -0.0, -0.0, -0.0, -0.0, -0.0, -0.0, 0.0, 0.0, 0.0, 0.0, 0.0, -0.0, 0.0, 0.0, 0.0, 0.0, 0.0, -0.0, 0.0, 0.0, -0.0, -0.0, -0.0, 0.0, 0.0, 0.0, 0.0, 0.0, -0.0, 0.0, 0.0, 0.0, 0.0, 0.01, 0.0, 0.01, 0.01, 0.02, 0.02, -0.07, -0.11, 2.08, 0.07, -2.35, -2.24, 2.26, 2.26, -0.05, -0.04, -0.05, -0.04, -0.06, -0.01, 2.32, 2.34, 0.0, -0.04, -2.35, -2.35, 2.35, 2.35, -0.04, -0.03, -0.04, -0.03, -0.02, -0.02, 2.36, 2.36, -0.03, -0.03, -2.35, -2.35, 2.36, 2.36, -0.03, -0.03, -0.03, -0.03, -0.03, -0.03, 2.37, 2.37, -0.03, -0.02, -2.35, -2.35, 2.36, 2.36, -0.03, -0.03, -0.03, -0.03, -0.03, -0.03, 2.36, 2.36, -0.03, -0.03, -2.35, -2.35, 2.36, 2.36, -0.03, -0.03, -0.03, -0.03, -0.02, -0.03, 2.36, 2.36, -0.02, -0.02, -2.36, -2.35, 2.38, 2.37, -0.04, -0.03, -0.04, -0.03, -0.04, -0.02, 2.35, 2.32, -0.03, -0.03, -2.26, -2.31, 2.33, 2.31, -0.04, -0.07, -0.05, -0.06, 0.03, 2.25, -0.02], "structure": {"cell_A": [[5.786, 0.0, 0.0], [0.0, 8.083, 0.0], [0.0, 0.0, 56.0]], "symbols": "O O O La Sc Sc La O O O O O O La Sc Sc La O O O O O O La Sc Sc La O O O O O O La Sc Sc La O O O O O O La Sc Sc La O O O O O O La Sc Sc La O O O O O O La Sc Sc La O O O O Cr O Co Co Cr Cr O O O O O O Cr Cr O O Co Co Cr Cr O O O O O O Cr Cr O O Co Co Cr Cr O O O O O O Cr Cr O O Co Co Cr Cr O O O O O O Cr Cr O O Co Co Cr Cr O O O O O O Cr Cr O O Co Co Cr Cr O O O O O O Cr Cr O O Co Co Cr Cr O O O O O Cr O", "substrate_atoms": 70, "positions_from_the_learned_potential_A": [[3.64, 0.08, 7.61], [1.98, 3.94, 7.67], [0.25, 6.12, 8.12], [3.04, 2.16, 8.56], [5.45, 8.0, 8.56], [0.19, 4.12, 8.59], [2.69, 6.16, 8.52], [5.59, 2.03, 8.85], [4.07, 4.42, 9.64], [4.28, 7.49, 10.05], [1.11, 4.31, 10.35], [1.32, 7.73, 10.09], [2.73, 2.02, 10.88], [5.61, 6.05, 11.35], [2.9, 8.07, 11.43], [2.93, 4.05, 11.41], [0.25, 2.03, 11.43], [3.05, 6.04, 12.0], [4.63, 3.62, 12.54], [4.59, 0.5, 12.62], [1.71, 3.61, 13.09], [1.71, 0.43, 13.09], [0.19, 6.06, 13.68], [3.15, 2.02, 14.18], [0.0, 0.0, 14.24], [0.0, 4.04, 14.24], [2.64, 6.06, 14.31], [5.6, 2.02, 14.81], [4.07, 4.47, 15.4], [4.07, 7.66, 15.4], [1.18, 4.47, 15.92], [1.18, 7.66, 15.92], [2.71, 2.02, 16.52], [5.53, 6.06, 17.02], [2.89, 0.0, 17.08], [2.89, 4.04, 17.08], [0.25, 2.02, 17.14], [3.08, 6.06, 17.64], [4.61, 3.61, 18.24], [4.61, 0.43, 18.24], [1.71, 3.61, 18.76], [1.71, 0.43, 18.76], [0.19, 6.06, 19.35], [3.15, 2.02, 19.85], [0.0, 0.0, 19.92], [0.0, 4.04, 19.92], [2.64, 6.06, 19.98], [5.6, 2.02, 20.48], [4.07, 4.47, 21.07], [4.07, 7.66, 21.07], [1.16, 4.48, 21.58], [1.17, 7.61, 21.55], [2.8, 2.04, 22.15], [5.48, 6.06, 22.7], [2.86, 8.04, 22.73], [2.85, 4.1, 22.76], [0.14, 2.04, 22.81], [3.09, 6.07, 23.28], [4.56, 3.76, 23.99], [4.58, 0.29, 23.91], [1.58, 3.47, 24.28], [1.58, 0.6, 24.19], [0.44, 6.05, 25.18], [2.87, 2.04, 25.49], [0.11, 8.03, 25.44], [0.08, 4.06, 25.55], [2.68, 6.21, 26.41], [5.46, 2.0, 25.85], [1.87, 3.95, 27.1], [1.75, 0.22, 26.83], [4.88, 0.27, 48.39], [4.88, 1.95, 47.93], [4.88, 3.82, 47.96], [4.88, 7.13, 46.94], [1.99, 1.13, 46.33], [3.55, 4.15, 46.54], [0.42, 4.15, 46.53], [0.46, 2.16, 46.57], [0.61, 5.96, 46.58], [3.51, 2.16, 46.57], [3.36, 5.96, 46.59], [4.88, 3.92, 45.16], [1.99, 4.08, 45.38], [1.99, 6.09, 45.27], [4.88, 1.99, 45.04], [4.88, 0.08, 44.99], [1.98, 7.99, 44.95], [1.98, 3.1, 43.64], [4.88, 5.07, 43.57], [0.52, 8.03, 43.62], [3.45, 8.03, 43.62], [3.27, 6.11, 43.63], [3.54, 1.93, 43.61], [0.7, 6.11, 43.63], [0.43, 1.93, 43.61], [1.98, 7.97, 42.26], [4.88, 0.07, 42.26], [4.88, 2.0, 42.13], [1.98, 6.04, 42.13], [1.98, 4.11, 41.99], [4.88, 3.93, 41.99], [4.88, 7.08, 40.63], [1.98, 0.96, 40.63], [3.43, 4.02, 40.63], [0.54, 4.02, 40.63], [0.41, 2.08, 40.63], [0.66, 5.96, 40.63], [3.56, 2.08, 40.63], [3.31, 5.96, 40.63], [4.88, 3.93, 39.27], [1.98, 4.11, 39.27], [1.98, 6.04, 39.14], [4.88, 2.0, 39.14], [4.88, 0.07, 39.0], [1.98, 7.97, 39.0], [1.98, 3.04, 37.64], [4.88, 5.0, 37.64], [0.54, 8.06, 37.64], [3.43, 8.06, 37.64], [3.3, 6.12, 37.64], [3.56, 1.92, 37.64], [0.66, 6.12, 37.64], [0.41, 1.92, 37.64], [1.98, 7.97, 36.28], [4.88, 0.07, 36.28], [4.88, 2.0, 36.15], [1.98, 6.04, 36.15], [1.98, 4.11, 36.01], [4.88, 3.93, 36.01], [4.88, 7.08, 34.65], [1.98, 0.96, 34.65], [3.43, 4.02, 34.65], [0.54, 4.02, 34.65], [0.41, 2.08, 34.65], [0.66, 5.96, 34.65], [3.56, 2.08, 34.65], [3.31, 5.96, 34.65], [4.88, 3.93, 33.29], [1.98, 4.11, 33.29], [1.98, 6.04, 33.16], [4.88, 2.0, 33.16], [4.88, 0.07, 33.02], [1.98, 7.97, 33.02], [1.99, 3.09, 31.64], [4.87, 5.0, 31.66], [0.55, 8.05, 31.68], [3.43, 8.05, 31.68], [3.29, 6.11, 31.64], [3.56, 1.94, 31.66], [0.68, 6.11, 31.64], [0.42, 1.94, 31.7], [2.0, 7.99, 30.32], [4.88, 0.1, 30.32], [4.91, 2.07, 30.28], [1.98, 6.03, 30.12], [1.97, 4.05, 29.94], [4.86, 3.95, 29.98], [4.92, 6.93, 28.84], [2.01, 0.81, 28.65], [3.39, 4.0, 28.61], [0.52, 4.11, 28.57], [0.47, 2.08, 28.8], [0.74, 5.99, 28.64], [3.56, 2.04, 28.56], [3.3, 5.94, 28.7], [4.77, 4.16, 27.27], [5.06, 1.52, 27.56], [4.58, 7.87, 27.08]], "relaxed_positions_A": [[3.64, 0.08, 7.61], [1.98, 3.94, 7.67], [0.25, 6.12, 8.12], [3.04, 2.16, 8.56], [5.45, 8.0, 8.56], [0.19, 4.12, 8.59], [2.69, 6.16, 8.52], [5.59, 2.03, 8.85], [4.07, 4.42, 9.64], [4.28, 7.49, 10.05], [1.11, 4.31, 10.35], [1.32, 7.73, 10.09], [2.73, 2.02, 10.88], [5.61, 6.05, 11.35], [2.9, 8.07, 11.43], [2.93, 4.05, 11.41], [0.25, 2.03, 11.43], [3.05, 6.04, 12.0], [4.63, 3.62, 12.54], [4.59, 0.5, 12.62], [1.71, 3.61, 13.09], [1.71, 0.43, 13.09], [0.19, 6.06, 13.68], [3.15, 2.02, 14.18], [0.0, 0.0, 14.24], [0.0, 4.04, 14.24], [2.64, 6.06, 14.31], [5.6, 2.02, 14.81], [4.07, 4.47, 15.4], [4.07, 7.66, 15.4], [1.18, 4.47, 15.92], [1.18, 7.66, 15.92], [2.71, 2.02, 16.52], [5.53, 6.06, 17.02], [2.89, 0.0, 17.08], [2.89, 4.04, 17.08], [0.25, 2.02, 17.14], [3.08, 6.06, 17.64], [4.61, 3.61, 18.24], [4.61, 0.43, 18.24], [1.71, 3.61, 18.76], [1.71, 0.43, 18.76], [0.19, 6.06, 19.35], [3.15, 2.02, 19.85], [0.0, 0.0, 19.92], [0.0, 4.04, 19.92], [2.64, 6.06, 19.98], [5.6, 2.02, 20.48], [4.07, 4.47, 21.07], [4.07, 7.66, 21.07], [1.18, 4.45, 21.61], [1.19, 7.65, 21.6], [2.76, 2.02, 22.19], [5.51, 6.04, 22.68], [2.91, 8.04, 22.76], [2.9, 4.08, 22.81], [0.27, 2.04, 22.77], [3.11, 6.06, 23.41], [4.62, 3.72, 23.98], [4.72, 0.28, 23.77], [1.67, 3.46, 24.36], [1.77, 0.51, 24.4], [0.43, 6.04, 25.15], [2.95, 2.06, 25.7], [0.07, 8.02, 25.35], [0.09, 4.02, 25.54], [2.63, 6.22, 26.22], [5.42, 1.98, 25.94], [1.89, 4.01, 27.12], [1.33, 0.31, 27.08], [4.86, 0.32, 48.33], [4.85, 1.99, 47.86], [4.85, 3.87, 47.89], [4.85, 7.18, 46.87], [1.96, 1.17, 46.26], [3.52, 4.19, 46.47], [0.39, 4.19, 46.47], [0.43, 2.21, 46.5], [0.58, 6.01, 46.52], [3.49, 2.21, 46.51], [3.34, 6.01, 46.52], [4.85, 3.96, 45.09], [1.96, 4.13, 45.31], [1.96, 6.13, 45.2], [4.85, 2.04, 44.98], [4.85, 0.13, 44.93], [1.96, 8.03, 44.88], [1.96, 3.14, 43.58], [4.85, 5.12, 43.51], [0.5, 8.08, 43.55], [3.42, 8.08, 43.55], [3.24, 6.15, 43.57], [3.52, 1.97, 43.54], [0.67, 6.15, 43.57], [0.4, 1.97, 43.54], [1.96, 8.02, 42.2], [4.85, 0.11, 42.2], [4.85, 2.04, 42.06], [1.96, 6.09, 42.06], [1.96, 4.15, 41.93], [4.85, 3.98, 41.93], [4.85, 7.13, 40.57], [1.96, 1.0, 40.57], [3.4, 4.06, 40.57], [0.51, 4.07, 40.57], [0.38, 2.13, 40.57], [0.64, 6.0, 40.57], [3.53, 2.13, 40.57], [3.28, 6.0, 40.57], [4.85, 3.98, 39.21], [1.96, 4.15, 39.21], [1.96, 6.09, 39.07], [4.85, 2.04, 39.07], [4.85, 0.11, 38.94], [1.96, 8.02, 38.94], [1.96, 3.09, 37.58], [4.85, 5.04, 37.58], [0.51, 8.11, 37.58], [3.4, 8.11, 37.58], [3.28, 6.17, 37.58], [3.53, 1.96, 37.58], [0.64, 6.17, 37.58], [0.39, 1.96, 37.58], [1.96, 8.02, 36.22], [4.85, 0.11, 36.22], [4.85, 2.04, 36.08], [1.96, 6.09, 36.08], [1.96, 4.15, 35.95], [4.85, 3.98, 35.95], [4.85, 7.13, 34.59], [1.96, 1.0, 34.59], [3.4, 4.06, 34.59], [0.51, 4.07, 34.59], [0.38, 2.13, 34.59], [0.64, 6.0, 34.59], [3.53, 2.13, 34.59], [3.28, 6.0, 34.59], [4.85, 3.98, 33.23], [1.96, 4.15, 33.23], [1.96, 6.09, 33.09], [4.85, 2.04, 33.09], [4.85, 0.11, 32.96], [1.96, 8.02, 32.96], [1.95, 3.12, 31.58], [4.85, 5.05, 31.59], [0.52, 8.1, 31.61], [3.41, 8.09, 31.61], [3.26, 6.14, 31.61], [3.53, 1.99, 31.6], [0.65, 6.15, 31.62], [0.37, 1.99, 31.63], [1.97, 8.03, 30.3], [4.87, 0.11, 30.24], [4.88, 2.11, 30.16], [1.95, 6.07, 30.08], [1.95, 4.12, 29.91], [4.81, 4.03, 29.92], [4.84, 6.98, 28.64], [2.09, 0.99, 28.73], [3.39, 4.06, 28.53], [0.49, 4.16, 28.56], [0.53, 2.21, 28.84], [0.64, 6.04, 28.68], [3.71, 2.03, 28.45], [3.22, 5.99, 28.64], [4.75, 4.33, 27.21], [5.35, 1.17, 27.63], [4.31, 7.81, 26.83]], "largest_force_eV_per_A": 0.053}, "notes_on_the_results": {"warnings": ["LaScO₃'s bare levels, and so the dipole, are those of its partly filled plane, and may be far from a real surface's. So may the line-up, where the crystals hardly bond.", "Alone, the slab of CoCr₂O₄ has states deep in its gap, as a face that isn't fully reconstructed does. Its bare levels, the dipole and the work may therefore be far from a real surface's, and so may the line-up where the crystals hardly bond.", "The joined cell has rearranged, moving an atom of O in LaScO₃ by 2.3 Å, and another search could end elsewhere.", "Alone, the slab of LaScO₃ has rearranged, moving an atom of O by 1.3 Å. Its bare levels are that slab's, and the work is measured against it."]}, "run_times": ["structure search with the learned potential PET-MAD and D3 (168 atoms): 651 s on 16 vCPUs (AMD EPYC).", "r²SCAN+rVV10 potentials and edges of a bulk crystal in our DFT code, 2 runs (14 to 20 atoms): 11 s each on 16 vCPUs (AMD EPYC).", "HSE06 band edges of a bulk crystal in our DFT code (20 atoms): 10 s on 60 vCPUs (AMD EPYC).", "HSE06 band edges of a bulk crystal in our DFT code (14 atoms): 33 s on 16 vCPUs (AMD EPYC).", "r²SCAN+rVV10 relaxation of a slab in our DFT code, 7 runs (70 to 168 atoms): 73 to 4,549 s each on 16 vCPUs (AMD EPYC, Intel Xeon).", "r²SCAN+rVV10 single point of a slab in our DFT code, 2 runs (168 atoms): 1,019 to 1,160 s each on 60 vCPUs (Intel Xeon).", "r²SCAN+rVV10 single point of a slab in our DFT code, 3 runs (70 to 98 atoms): 36 to 369 s each on 16 vCPUs (AMD EPYC)."]}